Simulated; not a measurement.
{"title": "Si₂H₆(g) → SiH₃* + SiH₃*, at an atom of a step's edge and the lower terrace's nearest (bare C and bare Si) on otherwise H-covered 4H-SiC(0001) with bilayer steps", "sort": "dissociative adsorption", "series": [{"series": "dissociative adsorption, as the reaction changes (crystal: 4H-SiC; face: (0001) with bilayer steps; cover of the other sites: H; at an atom of a step's edge and the lower terrace's nearest (bare C and bare Si))", "what_changes": "the reaction", "here": "Si₂H₆(g) → SiH₃* + SiH₃*"}, {"series": "dissociative adsorption, as the site changes (reaction: Si₂H₆(g) → SiH₃* + SiH₃*; crystal: 4H-SiC; face: (0001) with bilayer steps; cover of the other sites: H)", "what_changes": "the site", "here": "at an atom of a step's edge and the lower terrace's nearest (bare C and bare Si)"}, {"series": "dissociative adsorption, as the face changes (reaction: Si₂H₆(g) → SiH₃* + SiH₃*; crystal: 4H-SiC; cover of the other sites: H; site: an atom of a step's edge and the lower terrace's nearest)", "what_changes": "the face", "here": "(0001) with bilayer steps, at an atom of a step's edge and the lower terrace's nearest (bare C and bare Si)"}], "method": "The structures were to be converged with r²SCAN+rVV10 on a slab, in the DFT code, after any search for them with a learned potential.", "no_result": "The search with the potential found no path. Nor did the potential find a product that holds together.", "run_times": ["relaxations with the learned potential PET-MAD and D3(BJ) (222 atoms): 46 s on 8 vCPUs (AMD EPYC).", "r²SCAN+rVV10 relaxation, with the learned potential PET-MAD choosing the steps, 3 runs (222 atoms): 60 to 239 s each on 16 vCPUs (AMD EPYC).", "r²SCAN+rVV10 single point, with a search for lower electronic states, 3 runs (222 atoms): 210 to 323 s each on 16 vCPUs (AMD EPYC).", "search for the step's paths with the learned potential PET-MAD and D3(BJ) (230 atoms): 8,182 s on 16 vCPUs (Intel Xeon).", "search for the lowest product with the learned potential PET-MAD and D3(BJ) (230 atoms): 583 s on 16 vCPUs (AMD EPYC).", "r²SCAN+rVV10 relaxation of a molecule in the DFT code, with the learned potential PET-MAD choosing the steps (8 atoms): 16 s on 8 vCPUs (AMD EPYC).", "r²SCAN+rVV10 single point of a molecule in the DFT code, with a search for lower electronic states (8 atoms): 25 s on 8 vCPUs (AMD EPYC)."]}